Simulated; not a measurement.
{"formula": "Ba2SnOF6", "space_group": "Cc", "property": "infrared spectrum", "method": {"name": "r²SCAN, from the harmonic vibrations at Γ and the Born charges", "program": "dft", "known_error": "In our tests of r²SCAN on 200 measured infrared and Raman lines of 41 crystals, half of the frequencies were within 1.6% and nine in ten within 7%, soft ones worst, but no intensity was compared with a measurement."}, "notes": ["By symmetry, the optical modes are 28A′ + 29A″, seen in both Raman and infrared spectra.", "Only a few kinds of bond are examined in naming a mode's motion, so it may also stretch others.", "The lines are at their harmonic, transverse frequencies. Stability away from Γ wasn't calculated. Intensities are areas, averaged over directions and for a mole of the formula as it's written. A relative one has the largest as 100. Brackets give the direction of the field that is absorbed. Only the main shares of the kinetic energy are given.", "The values leave out spin–orbit coupling.", "The remaining notes are on the crystal's structure and ground state.", "The gap of a halide in r²SCAN is typically 25 to 35% too narrow, by our tests."], "caution": "Some of these results are doubtful; see the notes after them.", "values": {"infrared_active_lines": 57, "strongest_line_cm-1": 799, "its_intensity_km_per_mol": 389, "total_intensity_km_per_mol": 2680, "highest_polar_longitudinal_frequency_cm-1": 832, "lines": [{"frequency_cm-1": 58, "symmetry": "A″ (∥ b)", "relative_intensity": 0, "raman_active": true, "kinetic_energy": "Ba 66%, F 23%"}, {"frequency_cm-1": 71, "symmetry": "A′ (⊥ b)", "relative_intensity": 3, "raman_active": true, "kinetic_energy": "Ba 66%, Sn 16%, F 15%"}, {"frequency_cm-1": 76, "symmetry": "A′ (⊥ b)", "relative_intensity": 7, "raman_active": true, "kinetic_energy": "Ba 56%, Sn 23%, F 19%"}, {"frequency_cm-1": 83, "symmetry": "A″ (∥ b)", "relative_intensity": 0, "raman_active": true, "kinetic_energy": "Ba 86%"}, {"frequency_cm-1": 86, "symmetry": "A″ (∥ b)", "relative_intensity": 2, "raman_active": true, "kinetic_energy": "Ba 84%"}, {"frequency_cm-1": 86, "symmetry": "A′ (⊥ b)", "relative_intensity": 6, "raman_active": true, "kinetic_energy": "Ba 69%, Sn 17%"}, {"frequency_cm-1": 92, "symmetry": "A″ (∥ b)", "relative_intensity": 4, "raman_active": true, "kinetic_energy": "F 47%, Ba 22%, O 20%"}, {"frequency_cm-1": 93, "symmetry": "A′ (⊥ b)", "relative_intensity": 12, "raman_active": true, "kinetic_energy": "Ba 78%, F 17%"}, {"frequency_cm-1": 95, "symmetry": "A″ (∥ b)", "relative_intensity": 0, "raman_active": true, "kinetic_energy": "F 73%, Ba 24%"}, {"frequency_cm-1": 100, "symmetry": "A′ (⊥ b)", "relative_intensity": 10, "raman_active": true, "kinetic_energy": "Ba 50%, Sn 28%, F 16%"}, {"frequency_cm-1": 105, "symmetry": "A″ (∥ b)", "relative_intensity": 23, "raman_active": true, "kinetic_energy": "Ba 45%, F 42%"}, {"frequency_cm-1": 117, "symmetry": "A″ (∥ b)", "relative_intensity": 1, "raman_active": true, "kinetic_energy": "Ba 74%, F 16%"}, {"frequency_cm-1": 118, "symmetry": "A′ (⊥ b)", "relative_intensity": 3, "raman_active": true, "kinetic_energy": "F 55%, Sn 26%, Ba 19%"}, {"frequency_cm-1": 125, "symmetry": "A″ (∥ b)", "relative_intensity": 6, "raman_active": true, "kinetic_energy": "Ba 51%, F 27%, Sn 18%"}, {"frequency_cm-1": 125, "symmetry": "A′ (⊥ b)", "relative_intensity": 3, "raman_active": true, "kinetic_energy": "Ba 69%, F 25%"}, {"frequency_cm-1": 132, "symmetry": "A′ (⊥ b)", "relative_intensity": 0, "raman_active": true, "kinetic_energy": "F 52%, Ba 42%"}, {"frequency_cm-1": 142, "symmetry": "A″ (∥ b)", "relative_intensity": 0, "raman_active": true, "kinetic_energy": "F 51%, Ba 26%, Sn 21%"}, {"frequency_cm-1": 147, "symmetry": "A′ (⊥ b)", "relative_intensity": 0, "raman_active": true, "kinetic_energy": "F 86%"}, {"frequency_cm-1": 151, "symmetry": "A″ (∥ b)", "relative_intensity": 0, "raman_active": true, "kinetic_energy": "F 72%, Ba 24%"}, {"frequency_cm-1": 153, "symmetry": "A″ (∥ b)", "relative_intensity": 4, "raman_active": true, "kinetic_energy": "F 80%"}, {"frequency_cm-1": 154, "symmetry": "A′ (⊥ b)", "relative_intensity": 38, "raman_active": true, "kinetic_energy": "F 84%"}, {"frequency_cm-1": 167, "symmetry": "A′ (⊥ b)", "relative_intensity": 19, "raman_active": true, "kinetic_energy": "F 87%"}, {"frequency_cm-1": 171, "symmetry": "A″ (∥ b)", "relative_intensity": 0, "raman_active": true, "kinetic_energy": "F 73%"}, {"frequency_cm-1": 177, "symmetry": "A′ (⊥ b)", "relative_intensity": 18, "raman_active": true, "kinetic_energy": "F 86%"}, {"frequency_cm-1": 186, "symmetry": "A″ (∥ b)", "relative_intensity": 22, "raman_active": true, "kinetic_energy": "F 89%"}, {"frequency_cm-1": 191, "symmetry": "A′ (⊥ b)", "relative_intensity": 0, "raman_active": true, "kinetic_energy": "F 83%"}, {"frequency_cm-1": 193, "symmetry": "A′ (⊥ b)", "relative_intensity": 87, "raman_active": true, "kinetic_energy": "F 85%"}, {"frequency_cm-1": 195, "symmetry": "A″ (∥ b)", "relative_intensity": 0, "raman_active": true, "kinetic_energy": "F 93%"}, {"frequency_cm-1": 198, "symmetry": "A″ (∥ b)", "relative_intensity": 15, "raman_active": true, "kinetic_energy": "F 79%, Sn 15%"}, {"frequency_cm-1": 201, "symmetry": "A′ (⊥ b)", "relative_intensity": 24, "raman_active": true, "kinetic_energy": "F 86%"}, {"frequency_cm-1": 207, "symmetry": "A″ (∥ b)", "relative_intensity": 26, "raman_active": true, "kinetic_energy": "F 87%"}, {"frequency_cm-1": 210, "symmetry": "A′ (⊥ b)", "relative_intensity": 2, "raman_active": true, "kinetic_energy": "F 95%"}, {"frequency_cm-1": 213, "symmetry": "A″ (∥ b)", "relative_intensity": 1, "raman_active": true, "kinetic_energy": "F 93%"}, {"frequency_cm-1": 216, "symmetry": "A′ (⊥ b)", "relative_intensity": 6, "raman_active": true, "kinetic_energy": "F 91%"}, {"frequency_cm-1": 220, "symmetry": "A′ (⊥ b)", "relative_intensity": 9, "raman_active": true, "kinetic_energy": "F 91%"}, {"frequency_cm-1": 234, "symmetry": "A″ (∥ b)", "relative_intensity": 0, "raman_active": true, "kinetic_energy": "F 84%"}, {"frequency_cm-1": 241, "symmetry": "A″ (∥ b)", "relative_intensity": 7, "raman_active": true, "kinetic_energy": "F 84%"}, {"frequency_cm-1": 242, "symmetry": "A′ (⊥ b)", "relative_intensity": 16, "raman_active": true, "kinetic_energy": "F 85%"}, {"frequency_cm-1": 253, "symmetry": "A′ (⊥ b)", "relative_intensity": 3, "raman_active": true, "kinetic_energy": "F 93%"}, {"frequency_cm-1": 275, "symmetry": "A″ (∥ b)", "relative_intensity": 0, "raman_active": true, "kinetic_energy": "F 89%"}, {"frequency_cm-1": 295, "symmetry": "A′ (⊥ b)", "relative_intensity": 22, "raman_active": true, "kinetic_energy": "F 45%, O 39%"}, {"frequency_cm-1": 306, "symmetry": "A″ (∥ b)", "relative_intensity": 0, "raman_active": true, "kinetic_energy": "F 64%, O 19%, Sn 16%"}, {"frequency_cm-1": 312, "symmetry": "A″ (∥ b)", "relative_intensity": 0, "raman_active": true, "kinetic_energy": "F 66%, Sn 21%"}, {"frequency_cm-1": 319, "symmetry": "A′ (⊥ b)", "relative_intensity": 8, "raman_active": true, "kinetic_energy": "F 75%, O 20%"}, {"frequency_cm-1": 343, "symmetry": "A″ (∥ b)", "relative_intensity": 0, "raman_active": true, "kinetic_energy": "F 70%, O 27%"}, {"frequency_cm-1": 405, "symmetry": "A′ (⊥ b)", "relative_intensity": 2, "raman_active": true, "kinetic_energy": "F 96%", "motion": "stretches Sn–F"}, {"frequency_cm-1": 407, "symmetry": "A″ (∥ b)", "relative_intensity": 4, "raman_active": true, "kinetic_energy": "F 93%", "motion": "stretches Sn–F"}, {"frequency_cm-1": 426, "symmetry": "A′ (⊥ b)", "relative_intensity": 0, "raman_active": true, "kinetic_energy": "O 83%, F 17%"}, {"frequency_cm-1": 442, "symmetry": "A″ (∥ b)", "relative_intensity": 16, "raman_active": true, "kinetic_energy": "F 94%", "motion": "stretches Sn–F"}, {"frequency_cm-1": 468, "symmetry": "A′ (⊥ b)", "relative_intensity": 41, "raman_active": true, "kinetic_energy": "F 83%, Sn 16%", "motion": "stretches Sn–F"}, {"frequency_cm-1": 469, "symmetry": "A″ (∥ b)", "relative_intensity": 72, "raman_active": true, "kinetic_energy": "F 50%, Sn 27%, O 23%", "motion": "stretches Sn–F"}, {"frequency_cm-1": 487, "symmetry": "A′ (⊥ b)", "relative_intensity": 33, "raman_active": true, "kinetic_energy": "F 81%, Sn 18%", "motion": "stretches Sn–F"}, {"frequency_cm-1": 488, "symmetry": "A″ (∥ b)", "relative_intensity": 0, "raman_active": true, "kinetic_energy": "F 46%, O 35%, Sn 20%", "motion": "stretches Sn–F"}, {"frequency_cm-1": 493, "symmetry": "A″ (∥ b)", "relative_intensity": 6, "raman_active": true, "kinetic_energy": "F 75%, Sn 15%", "motion": "stretches Sn–F"}, {"frequency_cm-1": 513, "symmetry": "A′ (⊥ b)", "relative_intensity": 4, "raman_active": true, "kinetic_energy": "F 96%", "motion": "stretches Sn–F"}, {"frequency_cm-1": 793, "symmetry": "A″ (∥ b)", "relative_intensity": 0, "raman_active": true, "kinetic_energy": "O 95%", "motion": "stretches Sn–O"}, {"frequency_cm-1": 799, "symmetry": "A′ (⊥ b)", "relative_intensity": 100, "raman_active": true, "kinetic_energy": "O 90%", "motion": "stretches Sn–O"}]}, "structure": {"cell": {"a": 11.584, "b": 9.526, "c": 7.206, "beta": 126.39}, "sites": [["Ba", "4a", 0, 0.1172, 0], ["Ba", "4a", 0.2077, 0.3252, 0.6569], ["Sn", "4a", 0.3835, 0.0018, 0.5587], ["O", "4a", 0.3818, 0.0805, 0.8071], ["F", "4a", 0.0113, 0.1416, 0.379], ["F", "4a", 0.0715, 0.4003, 0.1879], ["F", "4a", 0.1883, 0.0905, 0.8976], ["F", "4a", 0.2838, 0.1834, 0.3826], ["F", "4a", 0.3218, 0.4603, 0.0492], ["F", "4a", 0.4918, 0.1723, 0.2355]], "relaxed_in": "r²SCAN", "starting_structure": "a guess, made by putting other elements into another crystal's structure, and relaxing or resizing it with learned potentials"}, "ground_state": {"method": "r²SCAN", "program": "dft", "energy_above_hull_meV_per_atom": 4, "magnetic_order": "none"}, "notes_on_the_results": {"notes": ["The second strongest line, at 193 cm⁻¹, is 87% as strong as the strongest, so a small error could make them change places.", "The Born charges, as means over directions and each element's atoms, are 2.67 for Ba, 3.72 for Sn, −1.68 for O and −1.23 for F. A line's dipole needn't follow from the mean Born charges, since their principal values run from −2.39 to −1.21 for O and from −1.67 to −0.73 for F."]}, "run_times": {"this_property": ["r²SCAN DFPT Γ-point phonons, permittivity and Born charges with their ground state (20 atoms, 32 k-points, further k-points of its own for the field's response): 51 s on 16 vCPUs (AMD EPYC)."]}}